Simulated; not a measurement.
{"formula": "TiGeSe6", "space_group": "C2/m", "property": "band gap", "method": {"name": "HSE06, without phonons or spin–orbit coupling, but for the values that name the coupling", "program": "dft", "known_error": "In our tests on 27 semiconductors to which it gave under 1 eV, HSE06 missed the measured gap by 0.2 eV on average."}, "notes": ["HSE06's band edges were sought on its k-mesh, at points where the ground state's bands lie at or near their edges, and where its own levels pointed to a narrower gap. So a place that symmetry doesn't fix is usually taken from those bands, and is only rough.", "Coordinates of k are in the reciprocal axes of the conventional cell."], "values": {"band_gap_eV": 0.92, "gap_type": "indirect", "valence_top_at": "near k = (0, 0.11, 0)", "conduction_bottom_at": "zone-boundary point k = (1, 0, −0.5)", "least_direct_gap_eV": 0.97, "least_direct_gap_at": "zone-boundary point k = (1, 0, −0.5)", "band_gap_with_spin_orbit_eV": 0.9}, "structure": {"cell": {"a": 13.291, "b": 3.571, "c": 16.373, "beta": 104.65}, "sites": [["Ti", "4i", 0.2408, 0, 0.2523], ["Ge", "4i", 0.2143, 0, 0.4056], ["Se", "4i", 0.1031, 0, 0.1057], ["Se", "4i", 0.1214, 0, 0.6683], ["Se", "4i", 0.1681, 0, 0.8185], ["Se", "4i", 0.3431, 0, 0.9814], ["Se", "4i", 0.374, 0, 0.5334], ["Se", "4i", 0.4056, 0, 0.7574]], "relaxed_in": "r²SCAN+rVV10", "starting_structure": "a guess, made by putting other elements into another crystal's structure, and relaxing or resizing it with learned potentials"}, "ground_state": {"method": "r²SCAN+rVV10", "program": "dft", "energy_above_hull_meV_per_atom": 73, "band_gap_eV": 0.57, "magnetic_order": "none"}, "notes_on_the_results": {"notes": ["The gap with spin–orbit coupling is HSE06's, less the 0.02 eV that the coupling takes from the gap in r²SCAN on this structure."]}, "run_times": {"this_property": ["HSE06 single point with band energies (16 atoms, 48 k-points, bands at 6 k-points): 59 s on 16 vCPUs (AMD EPYC).", "HSE06 single point (16 atoms, 48 k-points): 37 s on 16 vCPUs (AMD EPYC).", "r²SCAN single point (16 atoms, 40 k-points): 17 s on 4 vCPUs (AMD EPYC).", "r²SCAN single point (16 atoms, 108 k-points): 11 s on 16 vCPUs (AMD EPYC).", "r²SCAN single point with band energies, 3 runs (16 atoms, 80 k-points): from 14 s (bands at 25 k-points) to 24 s (bands at 140 k-points) on 16 vCPUs (AMD EPYC), summing to 53 s.", "r²SCAN+SOC single point with band energies (16 atoms, 48 k-points, with a search for the band edges over many further k-points): 48 s on 16 vCPUs (AMD EPYC).", "Together these used 57 vCPU-minutes.", "Of these, the runs added for a study of the band edges with spin–orbit coupling (methods run: r²SCAN, r²SCAN+SOC) used 31 vCPU-minutes.", "A calculation may also rest on runs that weren't added for it."]}}